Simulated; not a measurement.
{"formula": "La2RuRh3Si4", "space_group": "P-4m2", "property": "orbital make-up of the electronic states", "method": {"name": "r²SCAN, with Löwdin's projections of the states", "program": "our DFT code", "known_error": "In our tests on 61 crystals, our DFT code and VASP agreed within 0.05 eV on a centre and 1 point on a share nine times in ten, but another choice of orbitals often changes a share by 10 to 60% of itself, and typically moves a centre by 0.1 eV, or by 0.3 for an early metal's d and 0.7 for a metal's p."}, "notes": ["Our DFT code projects the states on free atoms' orbitals, made orthogonal by Löwdin's method, and our own script averages over energy, so counts and shares are approximate.", "A shell's centre is the mean energy of the middle 80% of its filled states, over all its element's atoms, and its marks are the means around their 10% and 90% points. Its count includes its share of the bonds, so a formally empty shell has one too.", "Energies are from the Fermi level, and states are counted down to −12 eV, or −17 for La 5d and Si 3p. A shell may have gaps between its marks, so its centre is a mean and needn't be a level. Weight in a distant band can pull a mark far out, and the centre too.", "Densities of states are of both spins, and are converged to about 5%, except beside narrow peaks and in dips. Those at the Fermi level are averaged over about 0.1 eV, so beside a steep edge they take in its tail.", "The rest of the states lies in shells that aren't named, such as most elements' outer s, or in no orbital, as between the atoms. Most metals' empty p shells aren't projected on, so their neighbours' counts and shares take in part of that weight.", "The d shell of La is wide enough to take in part of the neighbours' states, so its weight in the filled states and at the Fermi level can be too high.", "The f shell of La is empty in the free atom, so its count is mixed in from other states, and its weight in the filled states and at the Fermi level depends much on the projection."], "structure": {"cell": {"a": 4.151, "c": 10.26}, "sites": [["La", "2g", 0, 0.5, 0.2472], ["Ru", "1a", 0, 0, 0], ["Rh", "1b", 0.5, 0.5, 0], ["Rh", "1c", 0.5, 0.5, 0.5], ["Rh", "1d", 0, 0, 0.5], ["Si", "2g", 0, 0.5, 0.6196], ["Si", "2g", 0, 0.5, 0.8858]], "relaxed_in": "r²SCAN", "starting_structure": "a guess, made by putting other elements into another crystal's structure, and relaxing or resizing it with learned potentials"}, "values": {"filled_shells": {"La 5d": {"electrons_per_atom": 2.2, "centre_eV": -2.9, "lower_mark_eV": -7.9, "upper_mark_eV": -0.3}, "La 4f": {"electrons_per_atom": 0.2, "centre_eV": -2.26, "lower_mark_eV": -5.6, "upper_mark_eV": -0.3}, "Ru 4d": {"electrons_per_atom": 7.5, "centre_eV": -2.67, "lower_mark_eV": -5.2, "upper_mark_eV": -1.1}, "Rh 4d": {"electrons_per_atom": 8.3, "centre_eV": -3.37, "lower_mark_eV": -5.4, "upper_mark_eV": -1.7}, "Si 3p": {"electrons_per_atom": 2.7, "centre_eV": -3.65, "lower_mark_eV": -6.2, "upper_mark_eV": -1.0}}, "states_at_the_fermi_level_per_eV_per_atom": 0.37, "mean_states_per_eV_per_atom_in_ranges_from_the_fermi_level": {"−1.5 to 0 eV": 0.48, "−0.3 to 0 eV": 0.48, "0 to 0.3 eV": 0.43, "0 to 1.5 eV": 0.55}, "shares_at_the_fermi_level_percent": {"La 5d": 29, "Rh 4d": 23, "Si 3p": 21, "Ru 4d": 11, "La 4f": 4, "the rest": 12}, "states_at_the_fermi_level_per_eV_per_atom_of_its_element": {"La 5d": 0.54, "La 4f": 0.066, "Ru 4d": 0.4, "Rh 4d": 0.29, "Si 3p": 0.2}}, "ground_state": {"method": "r²SCAN", "program": "our DFT code", "energy_above_hull_meV_per_atom": 0, "magnetic_order": "none"}, "notes_on_the_results": {"notes": ["Within 1.5 eV of the Fermi level the density of states, per eV and atom and averaged over about 0.1 eV, is highest (0.69) at −1.10 eV. Within 1.5 eV of the Fermi level it is lowest (0.33) at −0.65 eV."]}, "run_times": {"this_property": ["Our DFT code, r²SCAN single point with density of states (10 atoms, 324 k-points, 1,792-point k-mesh for the density of states): 26 s on 16 vCPUs (AMD EPYC)."]}}